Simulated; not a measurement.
{"material": "Fm-3m Cu(100) on Pca2₁ ZrO₂(100)", "family": "metals on semiconductors and insulators", "design": {"substrate": "ZrO2 Pca2_1", "film": "Cu", "fit": 1}, "method": "One abrupt interface between two stoichiometric slabs in vacuum, at 0 K, with the film strained to the substrate. Each crystal was relaxed beforehand in r²SCAN+rVV10 in VASP. The learned potential PET-MAD ranked its faces and endings, and with D3 chose the arrangement, and but for a ferromagnet set the film's thinning and inner displacements and each slab's far face, which DFT holds as they are. r²SCAN+rVV10 in our DFT code (PAW, 480 eV, dipole correction) relaxed up to 6 Å on each side of the interface, and the same atoms of each slab alone, for up to three pairs of endings. The values are those of the pair with the highest work of separation less what its two cuts cost in the potential. Band edges are those of the unstrained bulk crystals in HSE06, plus any spin–orbit shift from r²SCAN in VASP, lined up by the atoms' potentials in each slab's middle, and followed to the interface along any field there.", "check_against_measurements": {"summary": "The barriers were compared with published measurements on 249 pairs, whatever face was measured and with a pair's two barriers related by its measured gap, and were 0.45 eV off for electrons and 0.53 for holes (root mean square), with the largest misses on wide gaps. Their differences between two substrates under one metal beat predicting none, though for electrons only narrowly without the gaps of over 5 eV, but those between two metals on one substrate didn't: they were 0.44 eV off against 0.38, though 70% of those measured at 0.2 eV or more had the right sign. The works were compared with those of 62 pairs, mostly from liquid drops on ceramics or glass and then raised by 28% (the median by which the solid metals' calculated surface energies exceed their liquids' measured surface tensions), and were 0.76 J/m² too high on average, most of all on nitrides, SiC and diamond, and their differences were worse than predicting none (1.04 against 0.54 J/m²). The dipole is unchecked. Where two metals' barriers were calculated to differ by 0.65 eV or more, the measured difference was typically a third of that, so a ranking of metals is the calculation's, and may not hold in real contacts. The 25 electron barriers that were calculated at 0.6 eV or less, with 1.5 eV or more for holes, were 0.5 eV too low on average. About a fifth of the library was added after this comparison: most of its magnets, ordered alloys and semimetals, every crystal of over 24 atoms, and those with Pr, Nd or a noble gas. Eleven electron barriers with those metals, seven of them Cr's, were then 0.77 eV off, or 0.43 without Cr on BN, which was 2.2 eV too low. Three more were stopped unfinished.", "properties": {"electron barrier": {"bar": "missed, with an error in a change of substrate of 0.63 eV, against a bar of 0.40 and 1.31 for predicting no change", "least_change_taken_as_resolved": "0.65 eV"}, "hole barrier": {"bar": "missed, with an error in a change of substrate of 0.80 eV, against a bar of 0.40 and 1.71 for predicting no change", "least_change_taken_as_resolved": "0.8 eV"}}, "failed": {"a barrier's change between two metals on one substrate": "an error of 0.44 eV, against a bar of 0.40 and 0.38 for predicting no change", "work of separation": "an error in a change of 1.04 J/m², against a bar of 0.45 and 0.54 for predicting no change"}}, "warnings": ["Nothing tests whether the two crystals would react, or whether this interface could be grown. Other faces, endings or oxygen contents can give very different values."], "caution": "Some of these results are doubtful; see the notes after them.", "substrate": {"formula": "ZrO2", "space_group": "Pca2_1", "lattice_lengths_A": [5.272, 5.064, 5.085], "face": "(100)", "cells_in_the_ending": 1, "outer_planes_before_relaxing": "O, O at 0.5 Å, Zr at 1.1 Å, Zr at 1.4 Å", "hse06_gap_eV": 5.5, "spin_orbit_coupling_included": true, "bare_ionisation_energy_eV": 8.55, "bare_electron_affinity_eV": 3.05}, "film": {"formula": "Cu", "space_group": "Fm-3m", "lattice_lengths_A": [3.569, 3.569, 3.569], "face": "(100)", "cells_in_the_ending": 1, "outer_planes_before_relaxing": "Cu, Cu at 1.8 Å", "bare_work_function_eV": 4.55}, "fit": "4 cells of Cu(100) on 1 of ZrO₂(100), with [01-1] along [010], in 25.8 Å² and 70 atoms; the film is strained by +0.7% and +0.3% in the plane and −0.7% along its normal", "values": {"electron_barrier_eV": 1.34, "hole_barrier_eV": 4.16, "work_of_separation_J_per_m2": 1.14, "shortest_distance_across_A": 2.01, "interface_dipole_eV": 0.17}, "standard_errors": {}, "definitions": {"electron_barrier_eV": "The substrate's conduction edge less the Fermi level.", "hole_barrier_eV": "The Fermi level less the substrate's valence edge.", "work_of_separation_J_per_m2": "The energy to part the interface into two relaxed slabs, with the film still strained.", "shortest_distance_across_A": "The shortest distance between an atom of the substrate and one of the film.", "interface_dipole_eV": "How far joining raises the film's levels against the substrate's, from where a common vacuum level puts them."}, "search": ["the learned potential PET-MAD, with D3's dispersion, relaxed 32 placings, and has a work of separation of 1.52 J/m² for this one", "ZrO₂ ends, before relaxing and in one cell of its face, in O, O at 0.5 Å, Zr at 1.1 Å, Zr at 1.4 Å"], "other_endings": [], "bonding": "shortest distance across 2.01 Å (Cu–O, the film's atom first); contacts within 1.17 times their covalent radii and 0.7 Å of both atoms' shortest: Cu–O 11.6 per nm² at 2.01–2.22 Å, Cu–Zr 3.9 per nm² at 3.07 Å", "structure": {"cell_A": [[5.064, 0.0, 0.0], [0.0, 5.085, 0.0], [0.0, 0.0, 43.2]], "symbols": "O O Zr Zr O O O O Zr Zr O O O O Zr Zr O O O O Zr Zr O O O O Zr Zr O O O O Zr Zr O O O O Zr Zr O O Cu Cu Cu Cu Cu Cu Cu Cu Cu Cu Cu Cu Cu Cu Cu Cu Cu Cu Cu Cu Cu Cu Cu Cu Cu Cu Cu Cu", "substrate_atoms": 42, "positions_from_the_learned_potential_A": [[0.03, 3.84, 6.57], [2.51, 1.14, 6.75], [1.22, 2.55, 7.52], [3.83, 5.04, 7.68], [2.74, 3.48, 8.38], [0.1, 1.27, 8.63], [0.11, 3.8, 9.17], [2.77, 0.86, 9.5], [3.85, 2.54, 10.12], [1.19, 5.06, 10.41], [2.21, 3.31, 11.0], [4.89, 1.26, 11.42], [4.88, 3.8, 11.74], [2.17, 0.71, 12.21], [1.18, 2.55, 12.75], [3.88, 0.01, 13.07], [2.89, 3.25, 13.61], [0.19, 1.27, 14.14], [0.19, 3.81, 14.32], [2.89, 0.71, 14.85], [3.88, 2.55, 15.38], [1.18, 0.01, 15.71], [2.17, 3.25, 16.24], [4.87, 1.27, 16.77], [4.87, 3.81, 16.96], [2.17, 0.71, 17.48], [1.18, 2.55, 18.02], [3.88, 0.01, 18.34], [2.89, 3.25, 18.88], [0.18, 1.27, 19.4], [0.18, 3.81, 19.67], [2.86, 0.75, 20.14], [3.86, 2.54, 20.65], [1.17, 0.02, 20.96], [2.23, 3.35, 21.56], [4.92, 1.29, 21.98], [4.93, 3.86, 22.42], [2.24, 0.85, 22.79], [1.22, 2.53, 23.32], [3.86, 0.05, 23.6], [2.67, 3.56, 24.24], [4.96, 1.52, 24.55], [2.46, 2.99, 36.63], [3.72, 1.72, 34.92], [2.46, 2.99, 33.16], [3.72, 1.72, 31.42], [2.46, 3.0, 29.68], [3.72, 1.75, 27.94], [2.45, 3.03, 26.14], [4.99, 2.99, 36.63], [1.19, 1.72, 34.92], [4.99, 2.99, 33.16], [1.19, 1.72, 31.42], [4.99, 2.99, 29.7], [1.19, 1.75, 27.93], [4.98, 2.99, 26.11], [2.46, 0.45, 36.63], [3.72, 4.26, 34.92], [2.46, 0.45, 33.16], [3.72, 4.26, 31.42], [2.45, 0.44, 29.67], [3.75, 4.24, 27.92], [2.46, 0.48, 26.3], [4.99, 0.45, 36.63], [1.19, 4.26, 34.92], [4.99, 0.45, 33.16], [1.19, 4.26, 31.42], [4.99, 0.46, 29.67], [1.17, 4.24, 27.92], [5.0, 0.37, 26.2]], "relaxed_positions_A": [[0.03, 3.84, 6.57], [2.51, 1.14, 6.75], [1.22, 2.55, 7.52], [3.83, 5.04, 7.68], [2.74, 3.48, 8.38], [0.1, 1.27, 8.63], [0.11, 3.8, 9.17], [2.77, 0.86, 9.5], [3.85, 2.54, 10.12], [1.19, 5.06, 10.41], [2.21, 3.31, 11.0], [4.89, 1.26, 11.42], [4.88, 3.8, 11.74], [2.17, 0.71, 12.21], [1.18, 2.55, 12.75], [3.88, 0.01, 13.07], [2.89, 3.25, 13.61], [0.19, 1.27, 14.14], [0.19, 3.81, 14.32], [2.89, 0.71, 14.85], [3.88, 2.55, 15.38], [1.18, 0.01, 15.71], [2.17, 3.25, 16.24], [4.87, 1.27, 16.77], [4.87, 3.81, 16.96], [2.17, 0.71, 17.48], [1.18, 2.55, 18.02], [3.88, 0.01, 18.34], [2.89, 3.25, 18.88], [0.19, 1.27, 19.37], [0.18, 3.82, 19.65], [2.87, 0.74, 20.12], [3.88, 2.53, 20.67], [1.19, 0.0, 20.98], [2.24, 3.32, 21.54], [4.92, 1.27, 21.95], [4.95, 3.85, 22.41], [2.24, 0.81, 22.78], [1.22, 2.5, 23.35], [3.86, 0.02, 23.63], [2.72, 3.49, 24.21], [4.98, 1.47, 24.53], [2.47, 2.98, 36.72], [3.74, 1.71, 35.02], [2.47, 2.99, 33.25], [3.74, 1.72, 31.51], [2.47, 2.99, 29.75], [3.74, 1.74, 27.98], [2.47, 3.03, 26.15], [5.0, 2.98, 36.72], [1.2, 1.71, 35.02], [5.0, 2.99, 33.25], [1.2, 1.72, 31.51], [5.0, 2.98, 29.77], [1.21, 1.74, 27.97], [5.01, 2.98, 26.16], [2.47, 0.44, 36.72], [3.74, 4.26, 35.02], [2.47, 0.44, 33.25], [3.74, 4.26, 31.51], [2.47, 0.43, 29.74], [3.75, 4.23, 27.97], [2.47, 0.47, 26.33], [5.0, 0.44, 36.72], [1.2, 4.26, 35.02], [5.0, 0.44, 33.25], [1.2, 4.26, 31.51], [5.01, 0.45, 29.73], [1.19, 4.23, 27.96], [5.0, 0.36, 26.24]], "largest_force_eV_per_A": 0.043}, "notes_on_the_results": {"known_limit": "An outer plane is only partly filled on ZrO₂(100) (which keeps O of a plane of O₂). Such a face's bare levels may be far from a real surface's, and so may the line-up where the crystals hardly bond. Against measurements of liquid metals on crystals with a gap, this method's works of separation did worse than predicting no change. They are those of ideal, clean faces, and can be many times the measured ones, above all on diamond, SiC and nitrides. "}, "run_times": ["structure search with the learned potential PET-MAD and D3 (70 atoms): 123 s on 16 vCPUs (AMD EPYC).", "r²SCAN+rVV10 potentials and edges of a bulk crystal in our DFT code (12 atoms): 8 s on 16 vCPUs (Intel Xeon).", "HSE06 band edges of a bulk crystal in our DFT code (12 atoms): 8 s on 16 vCPUs (AMD EPYC).", "r²SCAN+rVV10 relaxation of a slab in our DFT code, 3 runs (28 to 70 atoms): 23 to 345 s each on 16 vCPUs (AMD EPYC).", "r²SCAN+rVV10 single point of a slab in our DFT code, 3 runs (28 to 70 atoms): 23 to 152 s each on 16 vCPUs (AMD EPYC, Intel Xeon)."]}